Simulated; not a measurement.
{"material": "Pcca BiGaO₃(001) on Pnma Sb₂S₃(100)", "family": "junctions of semiconductors and insulators", "design": {"substrate": "Sb2S3", "film": "BiGaO3", "fit": 1}, "method": "One abrupt interface between two stoichiometric slabs in vacuum, at 0 K, with the film strained to the substrate. Indices are on the axes of each space group's standard setting. Each crystal was relaxed beforehand in r²SCAN+rVV10 in VASP. The learned potential PET-MAD ranked its faces and endings, and with D3 chose the arrangement, and but for magnetic metals and some other magnets set the film's thinning and inner displacements and each slab's far face, which DFT holds as they are. r²SCAN+rVV10 in our DFT code (PAW, 480 eV, dipole correction) relaxed up to 6 Å on each side of the interface, and the same atoms of each slab alone, for up to three pairs of endings. The values are those of the pair with the highest work of separation less the cost of its two cuts, which is the potential's less what the bare slabs gain in DFT. Band edges are those of the unstrained bulk crystals in HSE06, plus any spin–orbit shift from r²SCAN in VASP, lined up by the atoms' potentials in each slab's middle, and followed to the interface along any field there.", "check_against_measurements": {"summary": "The valence offsets were compared with published measurements on 103 pairs, whatever face was measured, and the conduction offsets on 40, many of them derived from measured gaps. They were 0.91 and 0.93 eV off (root mean square). Half of the valence offsets were within 0.38 eV, but 19 missed by over 1 eV, and the worst by 3.9 eV. Sorted afterwards, those with a face that is said to be made neutral by a partly filled plane, or with a warning of a field, did no better than predicting no change, and those with a gap of over 6 eV were about 1.2 eV off. The work and the dipole are unchecked. About a fifth of the library was added after this comparison: most of its magnets, ordered alloys and semimetals, every crystal of over 24 atoms, and those with Pr, Nd or a noble gas.", "properties": {"valence offset": {"bar": "missed, with a mean error in a change of 0.92 eV, against a bar of 0.35 and 1.76 for predicting no change", "least_change_taken_as_resolved": "0.95 eV"}, "conduction offset": {"bar": "missed, with a mean error in a change of 0.70 eV, against a bar of 0.35 and 1.42 for predicting no change", "least_change_taken_as_resolved": "0.95 eV"}}}, "warnings": ["Nothing tests how far the two crystals would react in time, or whether this interface could be grown. Other faces, endings or oxygen contents can give very different values."], "caution": "Some of these results are doubtful; see the notes after them.", "substrate": {"formula": "Sb2S3", "space_group": "Pnma", "lattice_lengths_A": [11.443, 3.839, 11.22], "face": "(100)", "cells_in_the_ending": 1, "outer_planes_before_relaxing": "S, SbS at 0.8 Å, SbS at 1.9 Å, SbS at 2.8 Å", "on_the_relaxed_bare_face": "each element's outermost atom lies at a depth of 0.0 Å for S and 0.7 Å for Sb", "hse06_gap_eV": 1.78, "r2scan_rvv10_gap_without_spin_orbit_coupling_eV": 1.47, "spin_orbit_coupling_included": true, "bare_ionisation_energy_eV": 5.78, "bare_electron_affinity_eV": 4.0}, "film": {"formula": "BiGaO3", "space_group": "Pcca", "lattice_lengths_A": [5.413, 5.143, 9.878], "face": "(001)", "cells_in_the_ending": 1, "outer_planes_before_relaxing": "O, BiGa at 1.2 Å, O₂ at 2.0 Å, O₂ at 3.0 Å (the cut goes through a plane of O₂, and leaves it partly filled, with O)", "on_the_relaxed_bare_face": "each element's outermost atom lies at a depth of 0.0 Å for O, 1.0 Å for Bi and 1.4 Å for Ga", "note": "The lattice lengths are the unstrained crystal's, and the bare levels the strained film's.", "hse06_gap_eV": 2.94, "r2scan_rvv10_gap_without_spin_orbit_coupling_eV": 2.34, "spin_orbit_coupling_included": true, "bare_ionisation_energy_eV": 7.09, "bare_electron_affinity_eV": 4.15}, "fit": "3 cells of BiGaO₃(001) on 2 of Sb₂S₃(100), with [1-10] along [010], in 86.1 Å² and 200 atoms; the film is strained by +4.5% and −1.3% in the plane and −2.3% along its normal", "values": {"valence_offset_eV": -1.53, "conduction_offset_eV": -0.37, "work_of_separation_J_per_m2": 0.31, "shortest_distance_across_A": 2.27, "interface_dipole_eV": -0.22, "alignment": "staggered (type II), with the lower conduction edge in BiGaO₃ and the higher valence edge in Sb₂S₃"}, "standard_errors": {}, "definitions": {"valence_offset_eV": "The film's valence edge less the substrate's.", "conduction_offset_eV": "The film's conduction edge less the substrate's.", "work_of_separation_J_per_m2": "The energy to part the interface into two relaxed slabs, with the film still strained.", "shortest_distance_across_A": "The shortest distance between an atom of the substrate and one of the film.", "interface_dipole_eV": "How far joining raises the film's levels against the substrate's, from where a common vacuum level puts them."}, "search": ["the learned potential PET-MAD, with D3's dispersion, relaxed 32 placings, and has a work of separation of 0.31 J/m² for this one", "Sb₂S₃ ends, before relaxing and in one cell of its face, in S, SbS at 0.8 Å, SbS at 1.9 Å, SbS at 2.8 Å", "BiGaO₃ ends, before relaxing and in one cell of its face, in O, BiGa at 1.2 Å, O₂ at 2.0 Å, O₂ at 3.0 Å (the cut goes through a plane of O₂, and leaves it partly filled, with O)"], "other_endings": [], "bonding": "shortest distance across 2.27 Å (O–Sb, the film's atom first); contacts within 1.17 times their covalent radii and 0.7 Å of both atoms' shortest: O–Sb 1.2 per nm² at 2.27 Å", "structure": {"cell_A": [[-7.678, 0.0, 0.0], [-3.839, -11.22, 0.0], [0.0, 0.0, 56.0]], "symbols": "S Sb S S Sb Sb S S Sb S S Sb S S Sb Sb S S Sb S S Sb S S Sb Sb S S Sb S S Sb S S Sb Sb S S Sb S S Sb S S Sb Sb S S Sb S S Sb S S Sb Sb S S Sb S S Sb S S Sb Sb S S Sb S S Sb S S Sb Sb S S Sb S O Ga Bi O O O O Bi Ga O O Ga Bi O O O O Bi Ga O O Ga Bi O O O O Bi Ga O O Ga Bi O O O O Bi Ga O O Ga Bi O O O O Bi Ga O O Ga Bi O O O O Bi Ga O O Ga Bi O O O O Bi Ga O O Ga Bi O O O O Bi Ga O O Ga Bi O O O O Bi Ga O O Ga Bi O O O O Bi Ga O O Ga Bi O O O O Bi Ga O O Ga Bi O O O O Bi Ga O", "substrate_atoms": 80, "positions_from_the_learned_potential_A": [[-6.73, -9.14, 6.61], [-4.81, -10.79, 7.3], [-4.81, -6.27, 7.35], [-6.72, -1.45, 8.43], [-6.73, -7.39, 8.54], [-4.8, -3.62, 9.29], [-4.8, -9.91, 9.57], [-6.72, -4.97, 10.32], [-6.73, -0.42, 10.66], [-4.8, -2.2, 11.34], [-6.72, -7.75, 12.34], [-4.8, -6.0, 12.99], [-4.8, -10.54, 13.27], [-6.72, -4.24, 14.11], [-6.72, -9.27, 14.36], [-4.8, -1.95, 15.01], [-4.8, -6.98, 15.26], [-6.72, -0.68, 16.11], [-6.72, -5.22, 16.38], [-4.8, -3.47, 17.03], [-6.72, -9.08, 18.06], [-4.8, -10.83, 18.72], [-4.8, -6.29, 18.99], [-6.72, -1.37, 19.84], [-6.72, -7.56, 20.08], [-4.8, -3.66, 20.74], [-4.8, -9.85, 20.98], [-6.72, -4.93, 21.83], [-6.72, -0.39, 22.1], [-4.8, -2.14, 22.75], [-6.72, -7.8, 23.7], [-4.85, -6.1, 24.39], [-4.82, -10.64, 24.75], [-6.8, -4.23, 25.61], [-6.75, -9.15, 25.76], [-4.8, -1.85, 26.56], [-4.91, -7.07, 26.68], [-6.73, -0.64, 27.57], [-6.74, -5.44, 27.71], [-4.83, -3.57, 28.49], [-10.57, -9.14, 6.61], [-8.65, -10.79, 7.3], [-8.65, -6.27, 7.35], [-2.88, -1.45, 8.43], [-2.89, -7.39, 8.54], [-8.64, -3.62, 9.29], [-8.64, -9.91, 9.57], [-2.88, -4.97, 10.32], [-2.89, -0.42, 10.66], [-0.97, -2.2, 11.34], [-2.88, -7.75, 12.34], [-8.64, -6.0, 12.99], [-8.64, -10.54, 13.27], [-2.88, -4.24, 14.11], [-10.56, -9.27, 14.36], [-0.96, -1.95, 15.01], [-8.64, -6.98, 15.26], [-2.88, -0.68, 16.11], [-2.88, -5.22, 16.38], [-8.64, -3.47, 17.03], [-10.56, -9.08, 18.06], [-8.64, -10.83, 18.72], [-8.64, -6.29, 18.99], [-2.88, -1.37, 19.84], [-2.88, -7.56, 20.08], [-8.64, -3.66, 20.74], [-8.64, -9.85, 20.98], [-2.88, -4.93, 21.83], [-2.88, -0.39, 22.1], [-0.96, -2.14, 22.75], [-2.94, -7.76, 23.83], [-8.82, -5.86, 24.52], [-8.68, -10.58, 24.72], [-2.89, -4.25, 25.54], [-10.6, -9.43, 25.82], [-1.04, -1.93, 26.61], [-8.6, -7.09, 26.67], [-2.93, -0.65, 27.77], [-2.9, -5.16, 28.05], [-8.71, -3.54, 28.62], [-2.33, -2.42, 49.39], [-1.14, -2.22, 48.04], [-8.0, -5.87, 48.42], [-7.58, -3.54, 47.75], [-0.83, -0.46, 47.51], [-2.67, -2.39, 46.77], [-9.45, -5.43, 46.32], [-6.26, -3.71, 46.02], [-2.43, -3.85, 45.64], [-8.6, -3.25, 44.68], [-7.78, -0.33, 44.6], [-8.2, -1.82, 43.56], [-8.2, -5.57, 43.34], [-6.57, -2.24, 42.74], [-2.15, -1.4, 42.75], [-4.07, -3.27, 41.71], [-8.49, -4.11, 41.71], [-6.28, -3.69, 41.12], [-2.44, -3.7, 40.9], [-2.01, -2.23, 39.81], [-6.71, -1.42, 39.82], [-8.2, -1.83, 38.76], [-8.2, -5.57, 38.51], [-7.73, -3.41, 37.91], [-0.98, -0.25, 37.9], [-2.9, -2.11, 36.9], [-1.97, -5.28, 36.9], [-6.28, -3.7, 36.29], [-2.44, -3.69, 36.04], [-8.58, -3.28, 35.04], [-7.73, -0.31, 34.92], [-0.66, -1.82, 33.94], [-8.16, -5.56, 33.65], [-6.78, -2.03, 32.92], [-2.27, -1.19, 33.3], [-4.16, -3.12, 31.89], [-8.69, -3.95, 32.15], [-6.57, -3.52, 31.2], [-2.75, -4.25, 31.62], [-6.83, -1.67, 30.31], [-10.01, -9.9, 49.39], [-8.82, -9.7, 48.04], [-4.17, -2.13, 48.42], [-7.58, -11.02, 47.75], [-8.51, -7.94, 47.51], [-10.35, -9.87, 46.77], [-5.61, -1.69, 46.32], [-6.26, -11.19, 46.02], [-6.26, -0.11, 45.64], [-8.6, -10.73, 44.68], [-7.78, -7.81, 44.6], [-8.2, -9.3, 43.56], [-4.36, -1.83, 43.34], [-6.57, -9.72, 42.74], [-9.83, -8.88, 42.75], [-4.07, -10.75, 41.71], [-4.65, -0.37, 41.71], [-6.28, -11.17, 41.12], [-10.12, -11.18, 40.9], [-9.69, -9.71, 39.81], [-6.71, -8.9, 39.82], [-8.2, -9.31, 38.76], [-4.36, -1.83, 38.51], [-7.73, -10.89, 37.91], [-8.66, -7.73, 37.9], [-10.58, -9.59, 36.9], [-5.81, -1.54, 36.9], [-6.28, -11.18, 36.29], [-10.12, -11.17, 36.04], [-8.6, -10.76, 35.01], [-7.71, -7.82, 34.91], [-8.34, -9.3, 33.93], [-4.31, -1.83, 33.62], [-6.8, -9.53, 32.86], [-10.0, -8.67, 33.31], [-4.15, -10.55, 31.89], [-4.82, -0.18, 32.1], [-6.57, -11.04, 31.16], [-6.6, -0.51, 31.67], [-6.78, -9.17, 30.22], [-6.17, -6.16, 49.39], [-4.98, -5.96, 48.04], [-4.17, -9.61, 48.42], [-3.74, -7.28, 47.75], [-4.67, -4.2, 47.51], [-6.51, -6.13, 46.77], [-5.61, -9.17, 46.32], [-10.1, -7.45, 46.02], [-6.26, -7.59, 45.64], [-4.76, -6.99, 44.68], [-3.94, -4.07, 44.6], [-4.36, -5.56, 43.56], [-4.36, -9.31, 43.34], [-2.73, -5.98, 42.74], [-5.99, -5.14, 42.75], [-7.91, -7.01, 41.71], [-4.65, -7.85, 41.71], [-10.12, -7.43, 41.12], [-6.28, -7.44, 40.9], [-5.85, -5.97, 39.81], [-2.88, -5.16, 39.82], [-4.36, -5.57, 38.76], [-4.36, -9.31, 38.51], [-3.89, -7.15, 37.91], [-4.82, -3.99, 37.9], [-6.74, -5.85, 36.9], [-5.81, -9.02, 36.9], [-10.12, -7.44, 36.29], [-6.28, -7.43, 36.04], [-4.74, -7.04, 35.04], [-3.85, -4.08, 34.89], [-4.51, -5.57, 33.95], [-4.41, -9.35, 33.66], [-2.98, -5.8, 32.84], [-6.14, -4.96, 33.34], [-8.03, -6.89, 31.91], [-4.85, -7.69, 32.14], [-2.72, -7.4, 31.37], [-6.61, -8.02, 31.61], [-2.93, -5.46, 30.25]], "relaxed_positions_A": [[-6.73, -9.14, 6.61], [-4.81, -10.79, 7.3], [-4.81, -6.27, 7.35], [-6.72, -1.45, 8.43], [-6.73, -7.39, 8.54], [-4.8, -3.62, 9.29], [-4.8, -9.91, 9.57], [-6.72, -4.97, 10.32], [-6.73, -0.42, 10.66], [-4.8, -2.2, 11.34], [-6.72, -7.75, 12.34], [-4.8, -6.0, 12.99], [-4.8, -10.54, 13.27], [-6.72, -4.24, 14.11], [-6.72, -9.27, 14.36], [-4.8, -1.95, 15.01], [-4.8, -6.98, 15.26], [-6.72, -0.68, 16.11], [-6.72, -5.22, 16.38], [-4.8, -3.47, 17.03], [-6.72, -9.08, 18.06], [-4.8, -10.83, 18.72], [-4.8, -6.29, 18.99], [-6.72, -1.37, 19.84], [-6.72, -7.56, 20.08], [-4.8, -3.66, 20.74], [-4.8, -9.85, 20.98], [-6.72, -4.93, 21.83], [-6.72, -0.39, 22.1], [-4.8, -2.14, 22.75], [-6.73, -7.76, 23.71], [-4.88, -6.05, 24.38], [-4.82, -10.6, 24.75], [-6.78, -4.2, 25.64], [-6.74, -9.16, 25.75], [-4.79, -1.79, 26.61], [-4.9, -7.02, 26.68], [-6.72, -0.54, 27.61], [-6.73, -5.47, 27.69], [-4.81, -3.48, 28.52], [-10.57, -9.14, 6.61], [-8.65, -10.79, 7.3], [-8.65, -6.27, 7.35], [-2.88, -1.45, 8.43], [-2.89, -7.39, 8.54], [-8.64, -3.62, 9.29], [-8.64, -9.91, 9.57], [-2.88, -4.97, 10.32], [-2.89, -0.42, 10.66], [-0.97, -2.2, 11.34], [-2.88, -7.75, 12.34], [-8.64, -6.0, 12.99], [-8.64, -10.54, 13.27], [-2.88, -4.24, 14.11], [-10.56, -9.27, 14.36], [-0.96, -1.95, 15.01], [-8.64, -6.98, 15.26], [-2.88, -0.68, 16.11], [-2.88, -5.22, 16.38], [-8.64, -3.47, 17.03], [-10.56, -9.08, 18.06], [-8.64, -10.83, 18.72], [-8.64, -6.29, 18.99], [-2.88, -1.37, 19.84], [-2.88, -7.56, 20.08], [-8.64, -3.66, 20.74], [-8.64, -9.85, 20.98], [-2.88, -4.93, 21.83], [-2.88, -0.39, 22.1], [-0.96, -2.14, 22.75], [-2.94, -7.71, 23.84], [-8.83, -5.79, 24.52], [-8.67, -10.55, 24.7], [-2.9, -4.2, 25.54], [-10.59, -9.38, 25.8], [-1.02, -1.85, 26.67], [-8.6, -7.02, 26.68], [-2.92, -0.55, 27.79], [-2.89, -5.07, 28.04], [-8.71, -3.47, 28.66], [-2.33, -2.4, 49.38], [-1.14, -2.2, 48.02], [-8.01, -5.85, 48.4], [-7.58, -3.52, 47.74], [-0.83, -0.44, 47.5], [-2.67, -2.37, 46.76], [-9.45, -5.41, 46.31], [-6.26, -3.69, 46.01], [-2.43, -3.83, 45.62], [-8.6, -3.24, 44.66], [-7.78, -0.31, 44.59], [-8.2, -1.8, 43.55], [-8.2, -5.55, 43.32], [-6.57, -2.22, 42.73], [-2.15, -1.38, 42.74], [-4.07, -3.25, 41.69], [-8.49, -4.09, 41.7], [-6.29, -3.67, 41.11], [-2.44, -3.68, 40.88], [-2.02, -2.22, 39.8], [-6.72, -1.4, 39.81], [-8.2, -1.81, 38.75], [-8.2, -5.55, 38.5], [-7.73, -3.39, 37.9], [-0.98, -0.23, 37.89], [-2.9, -2.09, 36.89], [-1.98, -5.26, 36.88], [-6.28, -3.68, 36.28], [-2.44, -3.68, 36.02], [-8.57, -3.26, 35.05], [-7.73, -0.3, 34.92], [-0.66, -1.81, 33.94], [-8.16, -5.53, 33.65], [-6.78, -2.01, 32.91], [-2.27, -1.18, 33.31], [-4.17, -3.1, 31.9], [-8.69, -3.91, 32.17], [-6.59, -3.49, 31.17], [-2.75, -4.22, 31.64], [-6.85, -1.63, 30.31], [-10.01, -9.88, 49.38], [-8.82, -9.68, 48.02], [-4.17, -2.11, 48.4], [-7.58, -11.0, 47.74], [-8.51, -7.92, 47.5], [-10.35, -9.85, 46.76], [-5.61, -1.67, 46.31], [-6.26, -11.17, 46.01], [-6.27, -0.09, 45.62], [-8.6, -10.72, 44.66], [-7.78, -7.79, 44.59], [-8.2, -9.28, 43.55], [-4.36, -1.81, 43.32], [-6.57, -9.7, 42.73], [-9.83, -8.86, 42.74], [-4.07, -10.73, 41.69], [-4.65, -0.35, 41.7], [-6.29, -11.15, 41.11], [-10.12, -11.16, 40.88], [-9.69, -9.7, 39.8], [-6.72, -8.88, 39.81], [-8.2, -9.29, 38.75], [-4.36, -1.81, 38.5], [-7.73, -10.87, 37.9], [-8.66, -7.71, 37.89], [-10.58, -9.57, 36.89], [-5.82, -1.52, 36.88], [-6.28, -11.16, 36.28], [-10.12, -11.16, 36.02], [-8.6, -10.73, 35.02], [-7.72, -7.8, 34.91], [-8.34, -9.28, 33.93], [-4.32, -1.81, 33.62], [-6.8, -9.5, 32.86], [-9.99, -8.66, 33.31], [-4.16, -10.54, 31.89], [-4.82, -0.16, 32.11], [-6.58, -11.01, 31.15], [-6.6, -0.48, 31.67], [-6.82, -9.14, 30.22], [-6.17, -6.14, 49.38], [-4.98, -5.94, 48.02], [-4.17, -9.59, 48.4], [-3.74, -7.26, 47.74], [-4.67, -4.18, 47.5], [-6.51, -6.11, 46.76], [-5.61, -9.15, 46.31], [-10.1, -7.43, 46.01], [-6.27, -7.57, 45.62], [-4.76, -6.98, 44.66], [-3.94, -4.05, 44.59], [-4.36, -5.54, 43.55], [-4.36, -9.29, 43.32], [-2.73, -5.96, 42.73], [-5.99, -5.12, 42.74], [-7.91, -6.99, 41.69], [-4.65, -7.83, 41.7], [-10.12, -7.41, 41.11], [-6.28, -7.42, 40.88], [-5.85, -5.96, 39.8], [-2.88, -5.14, 39.81], [-4.36, -5.55, 38.75], [-4.36, -9.29, 38.5], [-3.89, -7.13, 37.9], [-4.82, -3.97, 37.89], [-6.74, -5.83, 36.89], [-5.82, -9.0, 36.88], [-10.12, -7.42, 36.28], [-6.28, -7.42, 36.02], [-4.74, -7.01, 35.04], [-3.86, -4.06, 34.89], [-4.51, -5.56, 33.94], [-4.4, -9.33, 33.65], [-2.98, -5.78, 32.85], [-6.14, -4.94, 33.35], [-8.04, -6.86, 31.91], [-4.85, -7.67, 32.13], [-2.7, -7.36, 31.36], [-6.61, -8.0, 31.61], [-2.94, -5.44, 30.27]], "largest_force_eV_per_A": 0.018}, "notes_on_the_results": {"warnings": ["BiGaO₃'s bare levels, and so the dipole, are those of its partly filled plane, and may be far from a real surface's. So may the line-up, where the crystals hardly bond."]}, "run_times": ["structure search with the learned potential PET-MAD and D3 (200 atoms): 644 s on 16 vCPUs (AMD EPYC).", "r²SCAN+rVV10 potentials and edges of a bulk crystal in our DFT code, 2 runs (20 atoms): 6 to 7 s each on 16 vCPUs (AMD EPYC).", "HSE06 band edges of a bulk crystal in our DFT code (20 atoms): 18 s on 16 vCPUs (AMD EPYC).", "HSE06 band edges of a bulk crystal in our DFT code (20 atoms): 26 s on 60 vCPUs (AMD EPYC).", "r²SCAN+rVV10 relaxation of a slab in our DFT code, 3 runs (80 to 200 atoms): 99 to 648 s each on 16 vCPUs (AMD EPYC).", "r²SCAN+rVV10 single point of a slab in our DFT code, 3 runs (80 to 200 atoms): 56 to 237 s each on 16 vCPUs (AMD EPYC)."]}